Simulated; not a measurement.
{"series": "Wet etching by water, helped by NH₃, with 3 further water molecules: SiF–NHSiH₃, with F or NHSiH₃ on the centre", "what_changes": "the number of NHSiH₃ groups on the centre", "about": "These values are gathered from the members' own records, and the series may have further members that aren't given here. A pair of members is compared in the methods that have both. The methods disagree on it if two put it in opposite orders, each by more than any stated margin, and it's otherwise too close to tell if one is within that margin. Signs are counted likewise. A percentage is null where the mean size is within the margin. Agreement between methods doesn't show that they're right.", "quantities": [{"quantity": "the free-energy barrier at 25 °C, in kJ/mol, as the largest rise from the separate reactants, their complex or an intermediate", "methods_and_checks": ["Each cluster is a free molecule, whose name gives the bond that breaks after a dash, or as atoms 1 and 2 of its SMILES, and one step's rate isn't a film's etch rate. The functionals' values are def2-TZVPD single points by PySCF 2.15.1, in SMD water unless another continuum is named, on B3LYP-D4's structures, which a learned potential proposed, and with B3LYP-D4's vibrations. Any CCSD(T) is Psi4 1.11's DLPNO, with MP2's correction to the basis limit and ωB97M-V's solvation. The separate reactants are the cluster alone, and the etchant with its waters, each at 1 mol/L but for water, which is pure. Every method's barrier is along the path whose top is the lowest found by ωB97M-V, though it may start from a minimum beside that path, and every method's highest free energy is on that same path, which needn't be the lowest by the other methods. These calculations missed their check against measurements. ωB97M-V's barriers are 13 kJ/mol (17%) off on average for molecules in water, and order 49 of 53 clearly different pairs rightly, but its differences are about as far off as the measured ones are large. Against films' etch rates it's 27 kJ/mol (30%) off for Si, Ge and their compounds, and 44 (54%) too low for metals' oxides. It orders only 24 of 35 clear pairs of films rightly, and wrongly makes nitride faster than silica in dilute HF, and Ge slower than Si in H₂O₂.", "Water's own path also runs in such a bath, so a barrier above water's doesn't mean that this etchant slows the step."], "members": [{"member": "SiF₃–NHSiH₃", "note": "Associative. Its record lists a doubt.", "ωB97M-V": 33.7, "PBE0-D3(BJ)": 28.3, "r²SCAN-D4": 25.8, "LC-ωPBE-D3(BJ)": 31.2, "ωB97M-V in C-PCM": 33.3}, {"member": "Si(NHSiH₃)F₂–NHSiH₃", "note": "Associative.", "ωB97M-V": 37.3, "PBE0-D3(BJ)": 41.7, "r²SCAN-D4": 34.5, "LC-ωPBE-D3(BJ)": 41.8, "ωB97M-V in C-PCM": 42.4}, {"member": "Si(NHSiH₃)₂F–NHSiH₃", "note": "Associative. Its record lists a doubt.", "ωB97M-V": 48.9, "PBE0-D3(BJ)": 52.8, "r²SCAN-D4": 44.7, "LC-ωPBE-D3(BJ)": 52.5, "ωB97M-V in C-PCM": 58.5}], "agreement": {"margin": 4.0, "all methods": {"on_each_member's_sign": {"agree": 3, "disagree": 0}, "on_each_pair's_order": {"agree": 2, "disagree": 0, "too_close_to_tell": 1}}, "PBE0-D3(BJ) against ωB97M-V": {"on_each_member's_sign": {"agree": 3, "disagree": 0}, "on_each_pair's_order": {"agree": 2, "disagree": 0, "too_close_to_tell": 1}, "mean_difference": 0.967, "mean_absolute_difference_as_percent_of_the_mean_size": 11.4, "mean_absolute_difference_in_changes_between_members_as_percent_of_their_mean_size": 64.5}, "r²SCAN-D4 against ωB97M-V": {"on_each_member's_sign": {"agree": 3, "disagree": 0}, "on_each_pair's_order": {"agree": 2, "disagree": 0, "too_close_to_tell": 1}, "mean_difference": -4.97, "mean_absolute_difference_as_percent_of_the_mean_size": 12.4, "mean_absolute_difference_in_changes_between_members_as_percent_of_their_mean_size": 33.6}, "LC-ωPBE-D3(BJ) against ωB97M-V": {"on_each_member's_sign": {"agree": 3, "disagree": 0}, "on_each_pair's_order": {"agree": 2, "disagree": 0, "too_close_to_tell": 1}, "mean_difference": 1.87, "mean_absolute_difference_as_percent_of_the_mean_size": 8.8, "mean_absolute_difference_in_changes_between_members_as_percent_of_their_mean_size": 46.1}, "ωB97M-V in C-PCM against ωB97M-V": {"on_each_member's_sign": {"agree": 3, "disagree": 0}, "on_each_pair's_order": {"agree": 2, "disagree": 0, "too_close_to_tell": 1}, "mean_difference": 4.77, "mean_absolute_difference_as_percent_of_the_mean_size": 12.6, "mean_absolute_difference_in_changes_between_members_as_percent_of_their_mean_size": 65.8}}}, {"quantity": "the path's highest free energy above the separate reactants at 25 °C, in kJ/mol", "methods_and_checks": ["Each cluster is a free molecule, whose name gives the bond that breaks after a dash, or as atoms 1 and 2 of its SMILES, and one step's rate isn't a film's etch rate. The functionals' values are def2-TZVPD single points by PySCF 2.15.1, in SMD water unless another continuum is named, on B3LYP-D4's structures, which a learned potential proposed, and with B3LYP-D4's vibrations. Any CCSD(T) is Psi4 1.11's DLPNO, with MP2's correction to the basis limit and ωB97M-V's solvation. The separate reactants are the cluster alone, and the etchant with its waters, each at 1 mol/L but for water, which is pure. Every method's barrier is along the path whose top is the lowest found by ωB97M-V, though it may start from a minimum beside that path, and every method's highest free energy is on that same path, which needn't be the lowest by the other methods. These calculations missed their check against measurements. ωB97M-V's barriers are 13 kJ/mol (17%) off on average for molecules in water, and order 49 of 53 clearly different pairs rightly, but its differences are about as far off as the measured ones are large. Against films' etch rates it's 27 kJ/mol (30%) off for Si, Ge and their compounds, and 44 (54%) too low for metals' oxides. It orders only 24 of 35 clear pairs of films rightly, and wrongly makes nitride faster than silica in dilute HF, and Ge slower than Si in H₂O₂.", "Water's own path also runs in such a bath, so a barrier above water's doesn't mean that this etchant slows the step."], "members": [{"member": "SiF₃–NHSiH₃", "ωB97M-V": 26.6, "PBE0-D3(BJ)": 28.3, "r²SCAN-D4": 24.4, "LC-ωPBE-D3(BJ)": 28.6, "ωB97M-V in C-PCM": 33.3}, {"member": "Si(NHSiH₃)F₂–NHSiH₃", "ωB97M-V": 37.3, "PBE0-D3(BJ)": 41.7, "r²SCAN-D4": 34.5, "LC-ωPBE-D3(BJ)": 41.8, "ωB97M-V in C-PCM": 42.4}, {"member": "Si(NHSiH₃)₂F–NHSiH₃", "ωB97M-V": 48.9, "PBE0-D3(BJ)": 52.8, "r²SCAN-D4": 44.7, "LC-ωPBE-D3(BJ)": 52.5, "ωB97M-V in C-PCM": 58.5}], "agreement": {"margin": 4.0, "all methods": {"on_each_member's_sign": {"agree": 3, "disagree": 0}, "on_each_pair's_order": {"agree": 3, "disagree": 0}}, "PBE0-D3(BJ) against ωB97M-V": {"on_each_member's_sign": {"agree": 3, "disagree": 0}, "on_each_pair's_order": {"agree": 3, "disagree": 0}, "mean_difference": 3.33, "mean_absolute_difference_as_percent_of_the_mean_size": 8.9, "mean_absolute_difference_in_changes_between_members_as_percent_of_their_mean_size": 12.1}, "r²SCAN-D4 against ωB97M-V": {"on_each_member's_sign": {"agree": 3, "disagree": 0}, "on_each_pair's_order": {"agree": 3, "disagree": 0}, "mean_difference": -3.07, "mean_absolute_difference_as_percent_of_the_mean_size": 8.2, "mean_absolute_difference_in_changes_between_members_as_percent_of_their_mean_size": 9.0}, "LC-ωPBE-D3(BJ) against ωB97M-V": {"on_each_member's_sign": {"agree": 3, "disagree": 0}, "on_each_pair's_order": {"agree": 3, "disagree": 0}, "mean_difference": 3.37, "mean_absolute_difference_as_percent_of_the_mean_size": 9.0, "mean_absolute_difference_in_changes_between_members_as_percent_of_their_mean_size": 11.2}, "ωB97M-V in C-PCM against ωB97M-V": {"on_each_member's_sign": {"agree": 3, "disagree": 0}, "on_each_pair's_order": {"agree": 3, "disagree": 0}, "mean_difference": 7.13, "mean_absolute_difference_as_percent_of_the_mean_size": 19.0, "mean_absolute_difference_in_changes_between_members_as_percent_of_their_mean_size": 20.2}}}]}